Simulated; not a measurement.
{"material": "Pm-3m K₃OI(100) on P-3m1 SnS₂(0001)", "family": "junctions of semiconductors and insulators", "design": {"substrate": "SnS2", "film": "K3OI", "fit": 1}, "method": "One abrupt interface between two stoichiometric slabs in vacuum, at 0 K, with the film strained to the substrate. Indices are on the axes of each space group's standard setting. Each crystal was relaxed beforehand in r²SCAN+rVV10 in VASP. The learned potential PET-MAD ranked its faces and endings, and with D3 chose the arrangement, and but for magnetic metals and some other magnets set the film's thinning and inner displacements and each slab's far face, which DFT holds as they are. r²SCAN+rVV10 in our DFT code (PAW, 480 eV, dipole correction) relaxed up to 6 Å on each side of the interface, and the same atoms of each slab alone, for up to three pairs of endings. The values are those of the pair with the highest work of separation less the cost of its two cuts, which is the potential's less what the bare slabs gain in DFT. Band edges are those of the unstrained bulk crystals in HSE06, plus any spin–orbit shift from r²SCAN in VASP, lined up by the atoms' potentials in each slab's middle, and followed to the interface along any field there.", "check_against_measurements": {"summary": "The valence offsets were compared with published measurements on 103 pairs, whatever face was measured, and the conduction offsets on 40, many of them derived from measured gaps. They were 0.91 and 0.93 eV off (root mean square). Half of the valence offsets were within 0.38 eV, but 19 missed by over 1 eV, and the worst by 3.9 eV. Sorted afterwards, those with a face that is said to be made neutral by a partly filled plane, or with a warning of a field, did no better than predicting no change, and those with a gap of over 6 eV were about 1.2 eV off. The work and the dipole are unchecked. About a fifth of the library was added after this comparison: most of its magnets, ordered alloys and semimetals, every crystal of over 24 atoms, and those with Pr, Nd or a noble gas.", "properties": {"valence offset": {"bar": "missed, with a mean error in a change of 0.92 eV, against a bar of 0.35 and 1.76 for predicting no change", "least_change_taken_as_resolved": "0.95 eV"}, "conduction offset": {"bar": "missed, with a mean error in a change of 0.70 eV, against a bar of 0.35 and 1.42 for predicting no change", "least_change_taken_as_resolved": "0.95 eV"}}}, "warnings": ["Nothing tests how far the two crystals would react in time, or whether this interface could be grown. Other faces, endings or oxygen contents can give very different values."], "caution": "Some of these results are doubtful; see the notes after them.", "substrate": {"formula": "SnS2", "space_group": "P-3m1", "lattice_lengths_A": [3.664, 3.664, 5.928], "face": "(0001)", "cells_in_the_ending": 1, "outer_planes_before_relaxing": "S, Sn at 1.5 Å, S at 2.9 Å", "on_the_relaxed_bare_face": "each element's outermost atom lies at a depth of 0.0 Å for S and 1.5 Å for Sn", "hse06_gap_eV": 2.28, "r2scan_rvv10_gap_without_spin_orbit_coupling_eV": 1.69, "spin_orbit_coupling_included": true, "bare_ionisation_energy_eV": 7.31, "bare_electron_affinity_eV": 5.03}, "film": {"formula": "K3OI", "space_group": "Pm-3m", "lattice_lengths_A": [5.258, 5.258, 5.258], "face": "(100)", "cells_in_the_ending": 1, "outer_planes_before_relaxing": "K₂O, KI at 2.6 Å", "on_the_relaxed_bare_face": "each element's outermost atom lies at a depth of 0.0 Å for K, 0.1 Å for O and 2.6 Å for I", "note": "The lattice lengths are the unstrained crystal's, and the bare levels the strained film's.", "hse06_gap_eV": 2.36, "r2scan_rvv10_gap_without_spin_orbit_coupling_eV": 1.57, "spin_orbit_coupling_included": true, "bare_ionisation_energy_eV": 3.34, "bare_electron_affinity_eV": 0.99}, "fit": "5 cells of K₃OI(100) on 12 of SnS₂(0001), with [011] along [11-20], in 139.5 Å² and 244 atoms; the film is strained by +2.4% and −1.5% in the plane and +0.0% along its normal", "values": {"valence_offset_eV": 1.35, "conduction_offset_eV": 1.42, "work_of_separation_J_per_m2": 0.54, "shortest_distance_across_A": 3.13, "interface_dipole_eV": -2.62, "alignment": "staggered (type II), with the lower conduction edge in SnS₂ and the higher valence edge in K₃OI"}, "standard_errors": {}, "definitions": {"valence_offset_eV": "The film's valence edge less the substrate's.", "conduction_offset_eV": "The film's conduction edge less the substrate's.", "work_of_separation_J_per_m2": "The energy to part the interface into two relaxed slabs, with the film still strained.", "shortest_distance_across_A": "The shortest distance between an atom of the substrate and one of the film.", "interface_dipole_eV": "How far joining raises the film's levels against the substrate's, from where a common vacuum level puts them."}, "search": ["the learned potential PET-MAD, with D3's dispersion, relaxed 32 placings of 2 pairs of endings, and has a work of separation of 0.76 J/m² for this one", "SnS₂ ends, before relaxing and in one cell of its face, in S, Sn at 1.5 Å, S at 2.9 Å", "K₃OI ends, before relaxing and in one cell of its face, in K₂O, KI at 2.6 Å"], "other_endings": ["in the same DFT with K₃OI ending in KI, K₂O at 2.6 Å, which ranks 0.25 J/m² behind: valence offset +1.49 eV, conduction offset +1.56 eV, dipole −2.16 eV and work of separation 0.30 J/m², with a bare ionisation energy of 3.67 eV for K₃OI and K–S nearest across (its joined cell's furthest atom, of I, moved 0.37 Å; less sure, for a field in a slab and charge in r²SCAN's own bands)"], "bonding": "shortest distance across 3.13 Å (K–S, the film's atom first); contacts within 1.17 times their covalent radii and 0.7 Å of both atoms' shortest: K–S 14.3 per nm² at 3.13–3.58 Å", "structure": {"cell_A": [[7.328, 0.0, 0.0], [-3.664, 19.038, 0.0], [0.0, 0.0, 56.0]], "symbols": "S Sn S S Sn S S Sn S S Sn S S Sn S S Sn S S Sn S S Sn S S Sn S S Sn S S Sn S S Sn S S Sn S S Sn S S Sn S S Sn S S Sn S S Sn S S Sn S S Sn S S Sn S S Sn S S Sn S S Sn S S Sn S S Sn S S Sn S S Sn S S Sn S S Sn S S Sn S S Sn S S Sn S S Sn S S Sn S S Sn S S Sn S S Sn S S Sn S S Sn S S Sn S S Sn S S Sn S S Sn S S Sn S S Sn S S Sn S S Sn S K I K K O K I K K O K I K K O K I K K O K I K K O K I K K O K I K K O K I K K O K I K K O K I K K O K I K K O K I K K O K I K K O K I K K O K I K K O K I K K O K I K K O K I K K O K I K K O K I K K O", "substrate_atoms": 144, "positions_from_the_learned_potential_A": [[1.83, 1.06, 6.94], [0.0, 0.0, 8.4], [-0.0, 2.12, 9.87], [1.83, 1.06, 12.86], [0.0, 0.0, 14.33], [0.0, 2.12, 15.79], [1.83, 1.06, 18.79], [0.0, 0.0, 20.26], [0.0, 2.12, 21.72], [1.87, 1.05, 24.73], [-0.0, 0.0, 26.12], [-0.0, 2.09, 27.67], [5.5, 1.06, 6.94], [3.67, 0.0, 8.4], [3.66, 2.12, 9.87], [5.5, 1.06, 12.86], [3.66, 0.0, 14.33], [3.66, 2.12, 15.79], [5.5, 1.06, 18.79], [3.66, 0.0, 20.26], [3.66, 2.12, 21.72], [5.46, 1.05, 24.73], [-0.0, 19.04, 26.21], [3.66, 2.13, 27.73], [3.67, 4.23, 6.94], [1.83, 3.18, 8.4], [1.83, 5.29, 9.87], [3.66, 4.23, 12.86], [1.83, 3.17, 14.33], [1.83, 5.29, 15.79], [3.66, 4.23, 18.79], [1.83, 3.17, 20.26], [1.83, 5.29, 21.72], [3.66, 4.2, 24.73], [1.81, 3.17, 26.17], [1.81, 5.31, 27.62], [1.83, 7.41, 6.94], [0.0, 6.35, 8.4], [-0.0, 8.46, 9.87], [1.83, 7.4, 12.86], [0.0, 6.35, 14.33], [0.0, 8.46, 15.79], [1.83, 7.4, 18.79], [0.0, 6.35, 20.26], [0.0, 8.46, 21.72], [1.85, 7.38, 24.65], [-0.0, 6.34, 26.08], [-0.01, 8.44, 27.57], [0.0, 10.58, 6.94], [-1.83, 9.52, 8.4], [-1.83, 11.64, 9.87], [0.0, 10.58, 12.86], [-1.83, 9.52, 14.33], [-1.83, 11.63, 15.79], [0.0, 10.58, 18.79], [-1.83, 9.52, 20.26], [-1.83, 11.63, 21.72], [-0.01, 10.58, 24.65], [5.49, 9.51, 26.06], [-1.84, 11.6, 27.59], [0.0, 4.23, 6.94], [5.5, 3.18, 8.4], [5.5, 5.29, 9.87], [0.0, 4.23, 12.86], [5.5, 3.17, 14.33], [5.5, 5.29, 15.79], [0.0, 4.23, 18.79], [5.5, 3.17, 20.26], [5.5, 5.29, 21.72], [-0.01, 4.2, 24.69], [5.51, 3.17, 26.17], [5.51, 5.31, 27.62], [5.5, 7.41, 6.94], [3.67, 6.35, 8.4], [3.66, 8.46, 9.87], [5.5, 7.4, 12.86], [3.66, 6.35, 14.33], [3.66, 8.46, 15.79], [5.5, 7.4, 18.79], [3.66, 6.35, 20.26], [3.66, 8.46, 21.72], [5.47, 7.38, 24.65], [3.66, 6.33, 26.14], [3.66, 8.48, 27.59], [3.67, 10.58, 6.94], [1.83, 9.52, 8.4], [1.83, 11.64, 9.87], [3.66, 10.58, 12.86], [1.83, 9.52, 14.33], [1.83, 11.63, 15.79], [3.66, 10.58, 18.79], [1.83, 9.52, 20.26], [1.83, 11.63, 21.72], [3.66, 10.59, 24.64], [1.83, 9.51, 26.05], [1.84, 11.6, 27.59], [1.83, 13.75, 6.94], [0.0, 12.7, 8.4], [-0.0, 14.81, 9.87], [1.83, 13.75, 12.86], [0.0, 12.69, 14.33], [0.0, 14.81, 15.79], [1.83, 13.75, 18.79], [0.0, 12.69, 20.26], [0.0, 14.81, 21.72], [1.82, 13.75, 24.69], [-0.0, 12.69, 26.13], [-0.01, 14.78, 27.66], [0.0, 16.93, 6.94], [-1.83, 15.87, 8.4], [-1.83, 17.98, 9.87], [0.0, 16.92, 12.86], [-1.83, 15.87, 14.33], [-1.83, 17.98, 15.79], [0.0, 16.92, 18.79], [-1.83, 15.87, 20.26], [-1.83, 17.98, 21.72], [-0.0, 16.93, 24.74], [-1.86, 15.86, 26.12], [-1.87, 17.97, 27.66], [-1.83, 13.75, 6.94], [3.67, 12.7, 8.4], [3.66, 14.81, 9.87], [-1.83, 13.75, 12.86], [3.66, 12.69, 14.33], [3.66, 14.81, 15.79], [-1.83, 13.75, 18.79], [3.66, 12.69, 20.26], [3.66, 14.81, 21.72], [-1.83, 13.75, 24.69], [3.66, 12.69, 26.12], [3.66, 14.81, 27.64], [3.67, 16.93, 6.94], [1.83, 15.87, 8.4], [1.83, 17.98, 9.87], [3.66, 16.92, 12.86], [1.83, 15.87, 14.33], [1.83, 17.98, 15.79], [3.66, 16.92, 18.79], [1.83, 15.87, 20.26], [1.83, 17.98, 21.72], [3.66, 16.93, 24.67], [1.85, 15.86, 26.13], [1.86, 17.97, 27.66], [-0.09, 10.22, 49.06], [3.58, 10.22, 48.96], [5.42, 8.32, 46.48], [-1.93, 12.12, 46.48], [-0.09, 10.23, 46.54], [-0.09, 10.23, 43.89], [3.57, 10.23, 43.89], [5.4, 8.32, 41.26], [-1.92, 12.13, 41.26], [-0.09, 10.23, 41.26], [-0.09, 10.23, 38.63], [3.57, 10.23, 38.63], [5.4, 8.32, 36.0], [-1.92, 12.13, 36.0], [-0.09, 10.23, 36.0], [-0.09, 10.11, 33.37], [3.58, 10.24, 33.43], [5.45, 8.28, 30.32], [-1.93, 12.13, 30.68], [-0.08, 10.2, 30.9], [-0.09, 17.83, 49.06], [3.58, 17.84, 48.96], [-1.91, 15.94, 46.48], [1.74, 0.7, 46.48], [-0.09, 17.84, 46.54], [-0.09, 17.84, 43.89], [3.57, 17.84, 43.89], [-1.92, 15.94, 41.26], [1.74, 0.71, 41.26], [-0.09, 17.84, 41.26], [-0.09, 17.84, 38.63], [3.57, 17.84, 38.63], [-1.92, 15.94, 36.0], [1.74, 0.71, 36.0], [-0.09, 17.84, 36.0], [-0.09, 17.83, 33.33], [3.58, 17.84, 33.43], [-1.9, 15.94, 30.34], [1.76, 0.73, 30.36], [-0.08, 17.85, 30.85], [3.58, 14.03, 49.06], [-0.09, 14.03, 48.96], [1.75, 12.13, 46.48], [1.74, 15.93, 46.48], [3.58, 14.03, 46.54], [3.57, 14.03, 43.89], [-0.09, 14.03, 43.89], [1.74, 12.13, 41.26], [1.74, 15.94, 41.26], [3.57, 14.03, 41.26], [3.57, 14.03, 38.63], [-0.09, 14.03, 38.63], [1.74, 12.13, 36.0], [1.74, 15.94, 36.0], [3.57, 14.03, 36.0], [3.57, 14.12, 33.39], [-0.09, 14.03, 33.42], [1.71, 12.17, 30.66], [1.76, 15.95, 30.34], [3.58, 14.05, 30.92], [3.58, 6.41, 49.06], [-0.09, 6.41, 48.96], [1.75, 4.52, 46.48], [1.74, 8.31, 46.48], [3.58, 6.42, 46.54], [3.57, 6.42, 43.89], [-0.09, 6.42, 43.89], [1.74, 4.51, 41.26], [1.74, 8.32, 41.26], [3.57, 6.42, 41.26], [3.57, 6.42, 38.63], [-0.09, 6.42, 38.63], [1.74, 4.51, 36.0], [1.74, 8.32, 36.0], [3.57, 6.42, 36.0], [3.58, 6.49, 33.38], [-0.09, 6.4, 33.43], [1.76, 4.46, 30.64], [1.76, 8.29, 30.32], [3.58, 6.41, 30.91], [-0.09, 2.6, 49.06], [3.58, 2.61, 48.96], [5.42, 0.71, 46.48], [5.4, 4.5, 46.48], [-0.09, 2.61, 46.54], [-0.09, 2.61, 43.89], [3.57, 2.61, 43.89], [5.4, 0.71, 41.26], [5.4, 4.51, 41.26], [-0.09, 2.61, 41.26], [-0.09, 2.61, 38.63], [3.57, 2.61, 38.63], [5.4, 0.71, 36.0], [5.4, 4.51, 36.0], [-0.09, 2.61, 36.0], [-0.1, 2.51, 33.39], [3.57, 2.61, 33.43], [5.4, 0.73, 30.36], [5.36, 4.44, 30.64], [-0.09, 2.59, 30.94]], "relaxed_positions_A": [[1.83, 1.06, 6.94], [0.0, 0.0, 8.4], [-0.0, 2.12, 9.87], [1.83, 1.06, 12.86], [0.0, 0.0, 14.33], [0.0, 2.12, 15.79], [1.83, 1.06, 18.79], [0.0, 0.0, 20.26], [0.0, 2.12, 21.72], [1.87, 1.05, 24.75], [-0.0, 0.0, 26.16], [-0.0, 2.09, 27.71], [5.5, 1.06, 6.94], [3.67, 0.0, 8.4], [3.66, 2.12, 9.87], [5.5, 1.06, 12.86], [3.66, 0.0, 14.33], [3.66, 2.12, 15.79], [5.5, 1.06, 18.79], [3.66, 0.0, 20.26], [3.66, 2.12, 21.72], [5.45, 1.06, 24.76], [-0.0, 19.03, 26.26], [3.66, 2.13, 27.76], [3.67, 4.23, 6.94], [1.83, 3.18, 8.4], [1.83, 5.29, 9.87], [3.66, 4.23, 12.86], [1.83, 3.17, 14.33], [1.83, 5.29, 15.79], [3.66, 4.23, 18.79], [1.83, 3.17, 20.26], [1.83, 5.29, 21.72], [3.66, 4.21, 24.75], [1.81, 3.17, 26.2], [1.81, 5.32, 27.64], [1.83, 7.41, 6.94], [0.0, 6.35, 8.4], [-0.0, 8.46, 9.87], [1.83, 7.4, 12.86], [0.0, 6.35, 14.33], [0.0, 8.46, 15.79], [1.83, 7.4, 18.79], [0.0, 6.35, 20.26], [0.0, 8.46, 21.72], [1.85, 7.38, 24.66], [-0.0, 6.34, 26.09], [-0.01, 8.43, 27.59], [0.0, 10.58, 6.94], [-1.83, 9.52, 8.4], [-1.83, 11.64, 9.87], [0.0, 10.58, 12.86], [-1.83, 9.52, 14.33], [-1.83, 11.63, 15.79], [0.0, 10.58, 18.79], [-1.83, 9.52, 20.26], [-1.83, 11.63, 21.72], [-0.01, 10.59, 24.66], [5.49, 9.51, 26.08], [-1.84, 11.6, 27.61], [0.0, 4.23, 6.94], [5.5, 3.18, 8.4], [5.5, 5.29, 9.87], [0.0, 4.23, 12.86], [5.5, 3.17, 14.33], [5.5, 5.29, 15.79], [0.0, 4.23, 18.79], [5.5, 3.17, 20.26], [5.5, 5.29, 21.72], [-0.01, 4.2, 24.7], [5.5, 3.17, 26.2], [5.51, 5.32, 27.64], [5.5, 7.41, 6.94], [3.67, 6.35, 8.4], [3.66, 8.46, 9.87], [5.5, 7.4, 12.86], [3.66, 6.35, 14.33], [3.66, 8.46, 15.79], [5.5, 7.4, 18.79], [3.66, 6.35, 20.26], [3.66, 8.46, 21.72], [5.47, 7.38, 24.66], [3.66, 6.34, 26.16], [3.65, 8.47, 27.61], [3.67, 10.58, 6.94], [1.83, 9.52, 8.4], [1.83, 11.64, 9.87], [3.66, 10.58, 12.86], [1.83, 9.52, 14.33], [1.83, 11.63, 15.79], [3.66, 10.58, 18.79], [1.83, 9.52, 20.26], [1.83, 11.63, 21.72], [3.66, 10.59, 24.65], [1.83, 9.51, 26.08], [1.84, 11.6, 27.6], [1.83, 13.75, 6.94], [0.0, 12.7, 8.4], [-0.0, 14.81, 9.87], [1.83, 13.75, 12.86], [0.0, 12.69, 14.33], [0.0, 14.81, 15.79], [1.83, 13.75, 18.79], [0.0, 12.69, 20.26], [0.0, 14.81, 21.72], [1.82, 13.76, 24.7], [-0.0, 12.69, 26.15], [-0.01, 14.77, 27.69], [0.0, 16.93, 6.94], [-1.83, 15.87, 8.4], [-1.83, 17.98, 9.87], [0.0, 16.92, 12.86], [-1.83, 15.87, 14.33], [-1.83, 17.98, 15.79], [0.0, 16.92, 18.79], [-1.83, 15.87, 20.26], [-1.83, 17.98, 21.72], [-0.0, 16.94, 24.76], [-1.86, 15.86, 26.16], [-1.87, 17.96, 27.69], [-1.83, 13.75, 6.94], [3.67, 12.7, 8.4], [3.66, 14.81, 9.87], [-1.83, 13.75, 12.86], [3.66, 12.69, 14.33], [3.66, 14.81, 15.79], [-1.83, 13.75, 18.79], [3.66, 12.69, 20.26], [3.66, 14.81, 21.72], [-1.83, 13.76, 24.7], [3.66, 12.69, 26.14], [3.66, 14.8, 27.67], [3.67, 16.93, 6.94], [1.83, 15.87, 8.4], [1.83, 17.98, 9.87], [3.66, 16.92, 12.86], [1.83, 15.87, 14.33], [1.83, 17.98, 15.79], [3.66, 16.92, 18.79], [1.83, 15.87, 20.26], [1.83, 17.98, 21.72], [3.66, 16.94, 24.69], [1.85, 15.86, 26.16], [1.86, 17.96, 27.7], [-0.08, 10.22, 49.04], [3.58, 10.22, 48.94], [5.42, 8.32, 46.46], [-1.93, 12.12, 46.46], [-0.08, 10.22, 46.52], [-0.09, 10.22, 43.87], [3.58, 10.22, 43.87], [5.41, 8.32, 41.24], [-1.92, 12.13, 41.24], [-0.09, 10.22, 41.24], [-0.09, 10.22, 38.61], [3.58, 10.22, 38.61], [5.41, 8.32, 35.98], [-1.92, 12.13, 35.98], [-0.09, 10.22, 35.98], [-0.09, 10.12, 33.37], [3.58, 10.24, 33.39], [5.45, 8.27, 30.36], [-1.92, 12.13, 30.69], [-0.08, 10.2, 30.91], [-0.08, 17.83, 49.04], [3.58, 17.83, 48.94], [-1.91, 15.94, 46.46], [1.74, 0.69, 46.46], [-0.08, 17.84, 46.52], [-0.09, 17.84, 43.87], [3.58, 17.84, 43.87], [-1.92, 15.93, 41.24], [1.74, 0.7, 41.24], [-0.09, 17.84, 41.24], [-0.09, 17.84, 38.61], [3.58, 17.84, 38.61], [-1.92, 15.93, 35.98], [1.74, 0.7, 35.98], [-0.09, 17.84, 35.98], [-0.09, 17.83, 33.33], [3.58, 17.84, 33.37], [-1.9, 15.93, 30.36], [1.77, 0.73, 30.4], [-0.08, 17.84, 30.85], [3.58, 14.02, 49.04], [-0.09, 14.03, 48.94], [1.75, 12.13, 46.46], [1.74, 15.92, 46.46], [3.58, 14.03, 46.52], [3.58, 14.03, 43.87], [-0.09, 14.03, 43.87], [1.74, 12.13, 41.24], [1.74, 15.93, 41.24], [3.58, 14.03, 41.24], [3.58, 14.03, 38.61], [-0.09, 14.03, 38.61], [1.74, 12.13, 35.98], [1.74, 15.93, 35.98], [3.58, 14.03, 35.98], [3.57, 14.12, 33.38], [-0.09, 14.03, 33.38], [1.71, 12.17, 30.68], [1.76, 15.95, 30.36], [3.58, 14.05, 30.92], [3.58, 6.41, 49.04], [-0.09, 6.41, 48.94], [1.75, 4.51, 46.46], [1.74, 8.31, 46.46], [3.58, 6.41, 46.52], [3.58, 6.41, 43.87], [-0.09, 6.41, 43.87], [1.74, 4.51, 41.24], [1.74, 8.32, 41.24], [3.58, 6.41, 41.24], [3.58, 6.41, 38.61], [-0.09, 6.41, 38.61], [1.74, 4.51, 35.98], [1.74, 8.32, 35.98], [3.58, 6.41, 35.98], [3.58, 6.49, 33.37], [-0.09, 6.39, 33.38], [1.76, 4.47, 30.65], [1.77, 8.31, 30.36], [3.58, 6.41, 30.91], [-0.08, 2.6, 49.04], [3.58, 2.6, 48.94], [5.42, 0.71, 46.46], [5.4, 4.5, 46.46], [-0.08, 2.61, 46.52], [-0.09, 2.61, 43.87], [3.58, 2.61, 43.87], [5.41, 0.7, 41.24], [5.41, 4.51, 41.24], [-0.09, 2.61, 41.24], [-0.09, 2.61, 38.61], [3.58, 2.61, 38.61], [5.41, 0.7, 35.98], [5.41, 4.51, 35.98], [-0.09, 2.61, 35.98], [-0.09, 2.52, 33.4], [3.57, 2.6, 33.38], [5.4, 0.72, 30.41], [5.36, 4.45, 30.65], [-0.09, 2.6, 30.94]], "largest_force_eV_per_A": 0.034}, "notes_on_the_results": {"warnings": ["The slab of K₃OI carries a field, by which its levels are put 0.14 eV higher at the interface than in its middle. The values are less sure for that.", "The joined cell has next to no gap in r²SCAN, so the offsets depend on how the states there are filled."]}, "run_times": ["structure search with the learned potential PET-MAD and D3 (244 atoms): 473 s on 16 vCPUs (AMD EPYC).", "r²SCAN+rVV10 potentials and edges of a bulk crystal in our DFT code, 2 runs (3 to 5 atoms): 4 to 9 s each on 16 vCPUs (AMD EPYC).", "HSE06 band edges of a bulk crystal in our DFT code, 2 runs (3 to 5 atoms): 7 to 16 s each on 16 vCPUs (Intel Xeon).", "r²SCAN+rVV10 relaxation of a slab in our DFT code, 5 runs (100 to 244 atoms): 57 to 1,003 s each on 16 vCPUs (AMD EPYC, Intel Xeon).", "r²SCAN+rVV10 single point of a slab in our DFT code, 2 runs (244 atoms): 394 to 614 s each on 60 vCPUs (Intel Xeon).", "r²SCAN+rVV10 single point of a slab in our DFT code, 3 runs (100 to 144 atoms): 66 to 122 s each on 16 vCPUs (Intel Xeon)."]}